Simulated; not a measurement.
{"series": "Thermal ALD from Ru(Me-amd)2(CO)2 and H2O", "what_changes": "the film or its face", "about": "These values are gathered from the members' own records, and the series may have further members that aren't given here. A pair of members is compared in the methods that have both. The methods disagree on it if two put it in opposite orders, each by more than any stated margin, and it's otherwise too close to tell if one is within that margin. Signs are counted likewise. A percentage is null where the mean size is within the margin. Agreement between methods doesn't show that they're right.", "quantities": [{"quantity": "the lowest temperature at which the film grows, limited or not, in K", "methods_and_checks": ["Our own mean-field simulations of thermal ALD on one face of the film, every 25 °C from 50 to 650 °C, with rate constants from plane-wave DFT: rev-vdW-DF2's structures and vibrations, and each functional's single points. Doses are 10 Pa of the precursor for 2 s and 100 Pa of each co-reactant for 10 s. optB88-vdW is close kin to rev-vdW-DF2, and RPBE has no dispersion, which can give a molecule a false barrier to landing. The model has only the film's own surface and buries free carbon only where a quantity says so, so it can miss the decomposition that ends a real window. It assumes that by-products never return, so that an uphill cycle can run, that a dose of Si or B limits itself, and that just one layer of a compound film can react in a cycle, and mixes freely. It also assumes that H and a co-reactant's own species don't crowd the precursor's, though in DFT's layers they do. Many windows rest on that, so a note gives rev-vdW-DF2's value with shared crowding where it differs. Each cycle has its own list of steps, whose choice can change a carbon-bearing precursor's growth hundreds of times, and decide whether there is any. A full layer can jam, since a step's products need their whole size in it, which can give a false lack of growth. Growth can be very sensitive to those sizes: making one residue 7% smaller cut one cycle's a hundredfold, and giving fragments that differ only in H their own sizes, in place of one, moved some onsets by over 200 K, in several functionals alike. Growth counts as the film's where it's near its composition, the precursor doesn't go on depositing with its residues, and no one foreign solid stays favoured, with over one atom a nm² of its foreign elements on the face, through all the doses (in unlimited growth, the precursor's) of the last cycle, or of most of the last ones where they swing. One usually is after some dose, so a real film may be impure. Growth doesn't count as self-limited where a longer dose of the precursor, or of a co-reactant with Al or Zn, was found to raise the deposit steeply, to several layers. All four functionals put every checked deposition from a halide, a carbonyl or RuO4 too far uphill, by about half of its enthalpy's mean size, so a lack of growth, or etching, may be false even where they agree. This model missed our pass mark against published processes (70% of each outcome right, and temperatures within 50 K, better than guessing their median and 75% in order). So did an earlier version, whose cases guided its changes. It ran at its own doses, on flat faces, and is fitted to no case, but wasn't built blind to any. Growth counted, self-limited or not, at any temperature that the paper tried, unless one foreign solid stayed favoured. The figures are rev-vdW-DF2's. Its new cases are too few for a pass. Of 6 processes that grew the metal, it grew it in 3, but all of those are just old cases with one more dose. In 6 that grew an oxide or a nitride, it grew no metal, but nothing else either. For 7 precursors, its temperatures of decomposition were a mean 219 K from the published ones (42% of the absolute temperature; +162 K with its sign), or 120 K (23%; +40 K) if their carbon can become graphite, against 85 K for guessing their median. Many of the published ones are only upper bounds, and one is disputed. On the old cases, which are no test of the changes, it grew the metal in 19 of the 24 that did (RPBE in 4, and rev-vdW-DF2 in 2 if every adsorbate crowds every other), and wrongly in 3 of the 11 that didn't. It was off by 78 K (16%; +58 K) in 18 lowest reported temperatures of growth, against 47 K for guessing, and by 267 K (50%; +255 K) in 8 of decomposition, or 126 K (24%; +37 K) with graphite, against 86 K. Temperatures outside 50 to 650 °C count as those ends, and without graphite 9 of the 15 precursors didn't decompose below 650 °C. Most of the processes that grew the metal burn the ligands of Ru, Rh or Ir, and none confirms the model's growth from a chloride, or of a silicide or an aluminide. The model also missed our pass mark on published processes for Co, Cu, Ni, Pt, W and four nitrides, with no silicide or aluminide among them. They were listed beforehand, but the model was then changed after runs on closely related cycles, and a few weren't calculated. In rev-vdW-DF2 it grew the metal in 13 of 15 that did (7 if every adsorbate crowds every other, and 4 in RPBE), though two of those were only a Cu precursor's own decomposition. The count stayed at 13 until more of nitrogen's steps were added, which made it 14, but that came after these results had been seen, so the gain is no test. It grew the metal in just 2 of 12 more that had been set aside as poorer tests. It grew a conducting nitride in 2 of 10 that did, and only from 450 °C. Of 28 that gave an oxide, another nitride or nothing, it wrongly grew the conductor in 11 (4 with that crowding), and nothing in 14. With O₂ or O₃ as the only co-reactant, all 12 processes of Co, Cu, Ni and W really gave oxides, but it gave the metal in 7. It was off by a mean 122 K (23% of the absolute temperature; +89 K with its sign) in 11 lowest reported temperatures of growth, most of all on the nitrides, against 79 K for guessing their median. In 11 temperatures of decomposition, many only bounds and none on Cu or Ni, it was off by 264 K (51%; +264 K), or 135 K (26%; +84 K) with graphite, against 66 K. Those figures count as 650 °C the 2 that didn't grow below that, and the 7 that didn't decompose (1 with graphite)."], "members": [{"member": "Ru(0001)", "note": "None up to 923 K in RPBE. With shared crowding, none. The cycles already deposit from 498 K in rev-vdW-DF2 (solid C), 523 K in r²SCAN+rVV10 (solid C) and 473 K in optB88-vdW (solid C), and only the favouring of that solid keeps this from counting. How much of it would form wasn't calculated. At 350 °C rev-vdW-DF2 favours solid C after Ru(Me-amd)2(CO)2, by 0.99 eV an atom; and RuO2 after H2O, by 0.19 eV an atom. The model keeps such atoms on top, for another dose to remove, so a real film may be less pure, or that solid. As the precursor lands, a ligand already lets go of much of its hold on the metal, so its binding includes that, and its first barriers aren't those of the whole molecule. Whether a search finds such a form is partly chance, and can make similar precursors' binding differ by over 2 eV. The precursor's carbon has no sink in the model's main runs, so any that stays shuts the face, and limits the growth by assumption. A lack of deposition by the precursor alone, or a window's upper end, is therefore no sign that it's stable. In the other limit, if its carbon can also become graphite with no barrier, which may be too easy, the precursor alone first goes on depositing at 175 °C in rev-vdW-DF2. Only bare C atoms and chains become graphite, so any other fragments can jam the face, and delay that by over 100 K.", "rev-vdW-DF2": 548.0, "r²SCAN+rVV10": 573.0, "optB88-vdW": 573.0}, {"member": "Ru(10-11)", "note": "With shared crowding, none. The cycles already deposit from 448 K in rev-vdW-DF2 (solid C), 448 K in r²SCAN+rVV10 (solid C) and 398 K in optB88-vdW (solid C), and only the favouring of that solid keeps this from counting. How much of it would form wasn't calculated. At 325 °C rev-vdW-DF2 favours solid C after Ru(Me-amd)2(CO)2, by 0.78 eV an atom; and RuO2 after H2O, by 0.11 eV an atom. The model keeps such atoms on top, for another dose to remove, so a real film may be less pure, or that solid. As the precursor lands, a ligand already lets go of much of its hold on the metal, so its binding includes that, and its first barriers aren't those of the whole molecule. Whether a search finds such a form is partly chance, and can make similar precursors' binding differ by over 2 eV. The precursor's carbon has no sink in the model's main runs, so any that stays shuts the face, and limits the growth by assumption. A lack of deposition by the precursor alone, or a window's upper end, is therefore no sign that it's stable. In the other limit, if its carbon can also become graphite with no barrier, which may be too easy, the precursor alone first goes on depositing at 125 °C in rev-vdW-DF2. Only bare C atoms and chains become graphite, so any other fragments can jam the face, and delay that by over 100 K.", "rev-vdW-DF2": 498.0, "r²SCAN+rVV10": 523.0, "optB88-vdW": 473.0, "RPBE": 773.0}, {"member": "Ru(10-15)", "note": "With shared crowding, 398 K. The cycles already deposit from 398 K in rev-vdW-DF2 (solid C) and 323 K in optB88-vdW (solid C), and only the favouring of that solid keeps this from counting. How much of it would form wasn't calculated. At 275 °C rev-vdW-DF2 favours solid RuO2 after H2O, by 0.11 eV an atom. The model keeps such atoms on top, for another dose to remove, so a real film may be less pure, or that solid. In the model all sites are alike, and each fragment and top has the best place that was found, so on this face every site can act as the step's edge, and the terraces have no paths of their own. As the precursor lands, a ligand already lets go of much of its hold on the metal, so its binding includes that, and its first barriers aren't those of the whole molecule. Whether a search finds such a form is partly chance, and can make similar precursors' binding differ by over 2 eV. The precursor's carbon has no sink in the model's main runs, so any that stays shuts the face, and limits the growth by assumption. A lack of deposition by the precursor alone, or a window's upper end, is therefore no sign that it's stable. In the other limit, if its carbon can also become graphite with no barrier, which may be too easy, the precursor alone first goes on depositing at 125 °C in rev-vdW-DF2. Only bare C atoms and chains become graphite, so any other fragments can jam the face, and delay that by over 100 K. Growth counts as self-limited at 150 to 650 °C in rev-vdW-DF2; 125 to 175 and 250 to 650 °C in optB88-vdW; 225 to 275 and 425 to 650 °C in RPBE, though it's unlimited at a lower temperature. Only thresholds tell the two apart, so it may still rise in step with the dose. At 75 °C in rev-vdW-DF2; 125 °C in optB88-vdW the cycles don't settle, but swing, and their mean is given. Such swings need the model's uniform layer, and may not be real.", "rev-vdW-DF2": 423.0, "r²SCAN+rVV10": 473.0, "optB88-vdW": 448.0, "RPBE": 398.0}], "agreement": {"margin": 25.0, "all methods but RPBE": {"on_each_member's_sign": {"agree": 3, "disagree": 0}, "on_each_pair's_order": {"agree": 2, "disagree": 0, "too_close_to_tell": 1}}, "all methods": {"on_each_member's_sign": {"agree": 3, "disagree": 0}, "on_each_pair's_order": {"agree": 2, "disagree": 0, "too_close_to_tell": 1}}, "r²SCAN+rVV10 against rev-vdW-DF2": {"on_each_member's_sign": {"agree": 3, "disagree": 0}, "on_each_pair's_order": {"agree": 3, "disagree": 0}, "mean_difference": 33.3, "mean_absolute_difference_as_percent_of_the_mean_size": 6.8, "mean_absolute_difference_in_changes_between_members_as_percent_of_their_mean_size": 20.0}, "optB88-vdW against rev-vdW-DF2": {"on_each_member's_sign": {"agree": 3, "disagree": 0}, "on_each_pair's_order": {"agree": 2, "disagree": 0, "too_close_to_tell": 1}, "mean_difference": 8.33, "mean_absolute_difference_as_percent_of_the_mean_size": 5.1, "mean_absolute_difference_in_changes_between_members_as_percent_of_their_mean_size": 40.0}, "RPBE against rev-vdW-DF2": {"on_each_member's_sign": {"agree": 2, "disagree": 0}, "on_each_pair's_order": {"agree": 1, "disagree": 0}, "mean_difference": 125.0, "mean_absolute_difference_as_percent_of_the_mean_size": 32.6, "mean_absolute_difference_in_changes_between_members_as_percent_of_their_mean_size": 400.0}}}, {"quantity": "the lowest temperature at which one dose of the precursor by itself leaves a C atom a nm² in broken ligands, in K", "methods_and_checks": ["Our own mean-field simulations of thermal ALD on one face of the film, every 25 °C from 50 to 650 °C, with rate constants from plane-wave DFT: rev-vdW-DF2's structures and vibrations, and each functional's single points. Doses are 10 Pa of the precursor for 2 s and 100 Pa of each co-reactant for 10 s. optB88-vdW is close kin to rev-vdW-DF2, and RPBE has no dispersion, which can give a molecule a false barrier to landing. The model has only the film's own surface and buries free carbon only where a quantity says so, so it can miss the decomposition that ends a real window. It assumes that by-products never return, so that an uphill cycle can run, that a dose of Si or B limits itself, and that just one layer of a compound film can react in a cycle, and mixes freely. It also assumes that H and a co-reactant's own species don't crowd the precursor's, though in DFT's layers they do. Many windows rest on that, so a note gives rev-vdW-DF2's value with shared crowding where it differs. Each cycle has its own list of steps, whose choice can change a carbon-bearing precursor's growth hundreds of times, and decide whether there is any. A full layer can jam, since a step's products need their whole size in it, which can give a false lack of growth. Growth can be very sensitive to those sizes: making one residue 7% smaller cut one cycle's a hundredfold, and giving fragments that differ only in H their own sizes, in place of one, moved some onsets by over 200 K, in several functionals alike. Growth counts as the film's where it's near its composition, the precursor doesn't go on depositing with its residues, and no one foreign solid stays favoured, with over one atom a nm² of its foreign elements on the face, through all the doses (in unlimited growth, the precursor's) of the last cycle, or of most of the last ones where they swing. One usually is after some dose, so a real film may be impure. Growth doesn't count as self-limited where a longer dose of the precursor, or of a co-reactant with Al or Zn, was found to raise the deposit steeply, to several layers. All four functionals put every checked deposition from a halide, a carbonyl or RuO4 too far uphill, by about half of its enthalpy's mean size, so a lack of growth, or etching, may be false even where they agree. This model missed our pass mark against published processes (70% of each outcome right, and temperatures within 50 K, better than guessing their median and 75% in order). So did an earlier version, whose cases guided its changes. It ran at its own doses, on flat faces, and is fitted to no case, but wasn't built blind to any. Growth counted, self-limited or not, at any temperature that the paper tried, unless one foreign solid stayed favoured. The figures are rev-vdW-DF2's. Its new cases are too few for a pass. Of 6 processes that grew the metal, it grew it in 3, but all of those are just old cases with one more dose. In 6 that grew an oxide or a nitride, it grew no metal, but nothing else either. For 7 precursors, its temperatures of decomposition were a mean 219 K from the published ones (42% of the absolute temperature; +162 K with its sign), or 120 K (23%; +40 K) if their carbon can become graphite, against 85 K for guessing their median. Many of the published ones are only upper bounds, and one is disputed. On the old cases, which are no test of the changes, it grew the metal in 19 of the 24 that did (RPBE in 4, and rev-vdW-DF2 in 2 if every adsorbate crowds every other), and wrongly in 3 of the 11 that didn't. It was off by 78 K (16%; +58 K) in 18 lowest reported temperatures of growth, against 47 K for guessing, and by 267 K (50%; +255 K) in 8 of decomposition, or 126 K (24%; +37 K) with graphite, against 86 K. Temperatures outside 50 to 650 °C count as those ends, and without graphite 9 of the 15 precursors didn't decompose below 650 °C. Most of the processes that grew the metal burn the ligands of Ru, Rh or Ir, and none confirms the model's growth from a chloride, or of a silicide or an aluminide. The model also missed our pass mark on published processes for Co, Cu, Ni, Pt, W and four nitrides, with no silicide or aluminide among them. They were listed beforehand, but the model was then changed after runs on closely related cycles, and a few weren't calculated. In rev-vdW-DF2 it grew the metal in 13 of 15 that did (7 if every adsorbate crowds every other, and 4 in RPBE), though two of those were only a Cu precursor's own decomposition. The count stayed at 13 until more of nitrogen's steps were added, which made it 14, but that came after these results had been seen, so the gain is no test. It grew the metal in just 2 of 12 more that had been set aside as poorer tests. It grew a conducting nitride in 2 of 10 that did, and only from 450 °C. Of 28 that gave an oxide, another nitride or nothing, it wrongly grew the conductor in 11 (4 with that crowding), and nothing in 14. With O₂ or O₃ as the only co-reactant, all 12 processes of Co, Cu, Ni and W really gave oxides, but it gave the metal in 7. It was off by a mean 122 K (23% of the absolute temperature; +89 K with its sign) in 11 lowest reported temperatures of growth, most of all on the nitrides, against 79 K for guessing their median. In 11 temperatures of decomposition, many only bounds and none on Cu or Ni, it was off by 264 K (51%; +264 K), or 135 K (26%; +84 K) with graphite, against 66 K. Those figures count as 650 °C the 2 that didn't grow below that, and the 7 that didn't decompose (1 with graphite)."], "members": [{"member": "Ru(0001)", "note": "Perhaps lower in rev-vdW-DF2, r²SCAN+rVV10, optB88-vdW and RPBE. As the precursor lands, a ligand already lets go of much of its hold on the metal, so its binding includes that, and its first barriers aren't those of the whole molecule. Whether a search finds such a form is partly chance, and can make similar precursors' binding differ by over 2 eV. The precursor's carbon has no sink in the model's main runs, so any that stays shuts the face, and limits the growth by assumption. A lack of deposition by the precursor alone, or a window's upper end, is therefore no sign that it's stable. In the other limit, if its carbon can also become graphite with no barrier, which may be too easy, the precursor alone first goes on depositing at 175 °C in rev-vdW-DF2. Only bare C atoms and chains become graphite, so any other fragments can jam the face, and delay that by over 100 K.", "rev-vdW-DF2": 323.0, "r²SCAN+rVV10": 323.0, "optB88-vdW": 323.0, "RPBE": 323.0}, {"member": "Ru(10-11)", "note": "Perhaps lower in rev-vdW-DF2, r²SCAN+rVV10, optB88-vdW and RPBE. As the precursor lands, a ligand already lets go of much of its hold on the metal, so its binding includes that, and its first barriers aren't those of the whole molecule. Whether a search finds such a form is partly chance, and can make similar precursors' binding differ by over 2 eV. The precursor's carbon has no sink in the model's main runs, so any that stays shuts the face, and limits the growth by assumption. A lack of deposition by the precursor alone, or a window's upper end, is therefore no sign that it's stable. In the other limit, if its carbon can also become graphite with no barrier, which may be too easy, the precursor alone first goes on depositing at 125 °C in rev-vdW-DF2. Only bare C atoms and chains become graphite, so any other fragments can jam the face, and delay that by over 100 K.", "rev-vdW-DF2": 323.0, "r²SCAN+rVV10": 323.0, "optB88-vdW": 323.0, "RPBE": 323.0}, {"member": "Ru(10-15)", "note": "Perhaps lower in rev-vdW-DF2, r²SCAN+rVV10, optB88-vdW and RPBE. In the model all sites are alike, and each fragment and top has the best place that was found, so on this face every site can act as the step's edge, and the terraces have no paths of their own. As the precursor lands, a ligand already lets go of much of its hold on the metal, so its binding includes that, and its first barriers aren't those of the whole molecule. Whether a search finds such a form is partly chance, and can make similar precursors' binding differ by over 2 eV. The precursor's carbon has no sink in the model's main runs, so any that stays shuts the face, and limits the growth by assumption. A lack of deposition by the precursor alone, or a window's upper end, is therefore no sign that it's stable. In the other limit, if its carbon can also become graphite with no barrier, which may be too easy, the precursor alone first goes on depositing at 125 °C in rev-vdW-DF2. Only bare C atoms and chains become graphite, so any other fragments can jam the face, and delay that by over 100 K.", "rev-vdW-DF2": 323.0, "r²SCAN+rVV10": 323.0, "optB88-vdW": 323.0, "RPBE": 323.0}], "agreement": {"margin": 25.0, "all methods but RPBE": {"on_each_member's_sign": {"agree": 3, "disagree": 0}, "on_each_pair's_order": {"agree": 0, "disagree": 0, "too_close_to_tell": 3}}, "all methods": {"on_each_member's_sign": {"agree": 3, "disagree": 0}, "on_each_pair's_order": {"agree": 0, "disagree": 0, "too_close_to_tell": 3}}, "r²SCAN+rVV10 against rev-vdW-DF2": {"on_each_member's_sign": {"agree": 3, "disagree": 0}, "on_each_pair's_order": {"agree": 0, "disagree": 0, "too_close_to_tell": 3}, "mean_difference": 0.0, "mean_absolute_difference_as_percent_of_the_mean_size": 0.0, "mean_absolute_difference_in_changes_between_members_as_percent_of_their_mean_size": null}, "optB88-vdW against rev-vdW-DF2": {"on_each_member's_sign": {"agree": 3, "disagree": 0}, "on_each_pair's_order": {"agree": 0, "disagree": 0, "too_close_to_tell": 3}, "mean_difference": 0.0, "mean_absolute_difference_as_percent_of_the_mean_size": 0.0, "mean_absolute_difference_in_changes_between_members_as_percent_of_their_mean_size": null}, "RPBE against rev-vdW-DF2": {"on_each_member's_sign": {"agree": 3, "disagree": 0}, "on_each_pair's_order": {"agree": 0, "disagree": 0, "too_close_to_tell": 3}, "mean_difference": 0.0, "mean_absolute_difference_as_percent_of_the_mean_size": 0.0, "mean_absolute_difference_in_changes_between_members_as_percent_of_their_mean_size": null}}}, {"quantity": "the lowest temperature at which the precursor by itself goes on depositing if its carbon can also become graphite with no barrier, in K", "methods_and_checks": ["Our own mean-field simulations of thermal ALD on one face of the film, every 25 °C from 50 to 650 °C, with rate constants from plane-wave DFT: rev-vdW-DF2's structures and vibrations, and each functional's single points. Doses are 10 Pa of the precursor for 2 s and 100 Pa of each co-reactant for 10 s. optB88-vdW is close kin to rev-vdW-DF2, and RPBE has no dispersion, which can give a molecule a false barrier to landing. The model has only the film's own surface and buries free carbon only where a quantity says so, so it can miss the decomposition that ends a real window. It assumes that by-products never return, so that an uphill cycle can run, that a dose of Si or B limits itself, and that just one layer of a compound film can react in a cycle, and mixes freely. It also assumes that H and a co-reactant's own species don't crowd the precursor's, though in DFT's layers they do. Many windows rest on that, so a note gives rev-vdW-DF2's value with shared crowding where it differs. Each cycle has its own list of steps, whose choice can change a carbon-bearing precursor's growth hundreds of times, and decide whether there is any. A full layer can jam, since a step's products need their whole size in it, which can give a false lack of growth. Growth can be very sensitive to those sizes: making one residue 7% smaller cut one cycle's a hundredfold, and giving fragments that differ only in H their own sizes, in place of one, moved some onsets by over 200 K, in several functionals alike. Growth counts as the film's where it's near its composition, the precursor doesn't go on depositing with its residues, and no one foreign solid stays favoured, with over one atom a nm² of its foreign elements on the face, through all the doses (in unlimited growth, the precursor's) of the last cycle, or of most of the last ones where they swing. One usually is after some dose, so a real film may be impure. Growth doesn't count as self-limited where a longer dose of the precursor, or of a co-reactant with Al or Zn, was found to raise the deposit steeply, to several layers. All four functionals put every checked deposition from a halide, a carbonyl or RuO4 too far uphill, by about half of its enthalpy's mean size, so a lack of growth, or etching, may be false even where they agree. This model missed our pass mark against published processes (70% of each outcome right, and temperatures within 50 K, better than guessing their median and 75% in order). So did an earlier version, whose cases guided its changes. It ran at its own doses, on flat faces, and is fitted to no case, but wasn't built blind to any. Growth counted, self-limited or not, at any temperature that the paper tried, unless one foreign solid stayed favoured. The figures are rev-vdW-DF2's. Its new cases are too few for a pass. Of 6 processes that grew the metal, it grew it in 3, but all of those are just old cases with one more dose. In 6 that grew an oxide or a nitride, it grew no metal, but nothing else either. For 7 precursors, its temperatures of decomposition were a mean 219 K from the published ones (42% of the absolute temperature; +162 K with its sign), or 120 K (23%; +40 K) if their carbon can become graphite, against 85 K for guessing their median. Many of the published ones are only upper bounds, and one is disputed. On the old cases, which are no test of the changes, it grew the metal in 19 of the 24 that did (RPBE in 4, and rev-vdW-DF2 in 2 if every adsorbate crowds every other), and wrongly in 3 of the 11 that didn't. It was off by 78 K (16%; +58 K) in 18 lowest reported temperatures of growth, against 47 K for guessing, and by 267 K (50%; +255 K) in 8 of decomposition, or 126 K (24%; +37 K) with graphite, against 86 K. Temperatures outside 50 to 650 °C count as those ends, and without graphite 9 of the 15 precursors didn't decompose below 650 °C. Most of the processes that grew the metal burn the ligands of Ru, Rh or Ir, and none confirms the model's growth from a chloride, or of a silicide or an aluminide. The model also missed our pass mark on published processes for Co, Cu, Ni, Pt, W and four nitrides, with no silicide or aluminide among them. They were listed beforehand, but the model was then changed after runs on closely related cycles, and a few weren't calculated. In rev-vdW-DF2 it grew the metal in 13 of 15 that did (7 if every adsorbate crowds every other, and 4 in RPBE), though two of those were only a Cu precursor's own decomposition. The count stayed at 13 until more of nitrogen's steps were added, which made it 14, but that came after these results had been seen, so the gain is no test. It grew the metal in just 2 of 12 more that had been set aside as poorer tests. It grew a conducting nitride in 2 of 10 that did, and only from 450 °C. Of 28 that gave an oxide, another nitride or nothing, it wrongly grew the conductor in 11 (4 with that crowding), and nothing in 14. With O₂ or O₃ as the only co-reactant, all 12 processes of Co, Cu, Ni and W really gave oxides, but it gave the metal in 7. It was off by a mean 122 K (23% of the absolute temperature; +89 K with its sign) in 11 lowest reported temperatures of growth, most of all on the nitrides, against 79 K for guessing their median. In 11 temperatures of decomposition, many only bounds and none on Cu or Ni, it was off by 264 K (51%; +264 K), or 135 K (26%; +84 K) with graphite, against 66 K. Those figures count as 650 °C the 2 that didn't grow below that, and the 7 that didn't decompose (1 with graphite)."], "members": [{"member": "Ru(0001)", "note": "No temperature can be given in RPBE. As the precursor lands, a ligand already lets go of much of its hold on the metal, so its binding includes that, and its first barriers aren't those of the whole molecule. Whether a search finds such a form is partly chance, and can make similar precursors' binding differ by over 2 eV. The precursor's carbon has no sink in the model's main runs, so any that stays shuts the face, and limits the growth by assumption. A lack of deposition by the precursor alone, or a window's upper end, is therefore no sign that it's stable. In the other limit, if its carbon can also become graphite with no barrier, which may be too easy, the precursor alone first goes on depositing at 175 °C in rev-vdW-DF2. Only bare C atoms and chains become graphite, so any other fragments can jam the face, and delay that by over 100 K.", "rev-vdW-DF2": 448.0, "r²SCAN+rVV10": 473.0, "optB88-vdW": 448.0}, {"member": "Ru(10-11)", "note": "No temperature can be given in RPBE. With shared crowding, 423 K. As the precursor lands, a ligand already lets go of much of its hold on the metal, so its binding includes that, and its first barriers aren't those of the whole molecule. Whether a search finds such a form is partly chance, and can make similar precursors' binding differ by over 2 eV. The precursor's carbon has no sink in the model's main runs, so any that stays shuts the face, and limits the growth by assumption. A lack of deposition by the precursor alone, or a window's upper end, is therefore no sign that it's stable. In the other limit, if its carbon can also become graphite with no barrier, which may be too easy, the precursor alone first goes on depositing at 125 °C in rev-vdW-DF2. Only bare C atoms and chains become graphite, so any other fragments can jam the face, and delay that by over 100 K.", "rev-vdW-DF2": 398.0, "r²SCAN+rVV10": 448.0, "optB88-vdW": 398.0}, {"member": "Ru(10-15)", "note": "With shared crowding, 348 K. In the model all sites are alike, and each fragment and top has the best place that was found, so on this face every site can act as the step's edge, and the terraces have no paths of their own. As the precursor lands, a ligand already lets go of much of its hold on the metal, so its binding includes that, and its first barriers aren't those of the whole molecule. Whether a search finds such a form is partly chance, and can make similar precursors' binding differ by over 2 eV. The precursor's carbon has no sink in the model's main runs, so any that stays shuts the face, and limits the growth by assumption. A lack of deposition by the precursor alone, or a window's upper end, is therefore no sign that it's stable. In the other limit, if its carbon can also become graphite with no barrier, which may be too easy, the precursor alone first goes on depositing at 125 °C in rev-vdW-DF2. Only bare C atoms and chains become graphite, so any other fragments can jam the face, and delay that by over 100 K.", "rev-vdW-DF2": 398.0, "r²SCAN+rVV10": 423.0, "optB88-vdW": 448.0, "RPBE": 398.0}], "agreement": {"margin": 25.0, "all methods but RPBE": {"on_each_member's_sign": {"agree": 3, "disagree": 0}, "on_each_pair's_order": {"agree": 0, "disagree": 0, "too_close_to_tell": 3}}, "all methods": {"on_each_member's_sign": {"agree": 3, "disagree": 0}, "on_each_pair's_order": {"agree": 0, "disagree": 0, "too_close_to_tell": 3}}, "r²SCAN+rVV10 against rev-vdW-DF2": {"on_each_member's_sign": {"agree": 3, "disagree": 0}, "on_each_pair's_order": {"agree": 1, "disagree": 0, "too_close_to_tell": 2}, "mean_difference": 33.3, "mean_absolute_difference_as_percent_of_the_mean_size": 8.0, "mean_absolute_difference_in_changes_between_members_as_percent_of_their_mean_size": 50.0}, "optB88-vdW against rev-vdW-DF2": {"on_each_member's_sign": {"agree": 3, "disagree": 0}, "on_each_pair's_order": {"agree": 1, "disagree": 0, "too_close_to_tell": 2}, "mean_difference": 16.7, "mean_absolute_difference_as_percent_of_the_mean_size": 4.0, "mean_absolute_difference_in_changes_between_members_as_percent_of_their_mean_size": 100.0}}}, {"quantity": "the width of the film's window of self-limited growth up to 400 °C, in K (25 for each temperature in it)", "methods_and_checks": ["Our own mean-field simulations of thermal ALD on one face of the film, every 25 °C from 50 to 650 °C, with rate constants from plane-wave DFT: rev-vdW-DF2's structures and vibrations, and each functional's single points. Doses are 10 Pa of the precursor for 2 s and 100 Pa of each co-reactant for 10 s. optB88-vdW is close kin to rev-vdW-DF2, and RPBE has no dispersion, which can give a molecule a false barrier to landing. The model has only the film's own surface and buries free carbon only where a quantity says so, so it can miss the decomposition that ends a real window. It assumes that by-products never return, so that an uphill cycle can run, that a dose of Si or B limits itself, and that just one layer of a compound film can react in a cycle, and mixes freely. It also assumes that H and a co-reactant's own species don't crowd the precursor's, though in DFT's layers they do. Many windows rest on that, so a note gives rev-vdW-DF2's value with shared crowding where it differs. Each cycle has its own list of steps, whose choice can change a carbon-bearing precursor's growth hundreds of times, and decide whether there is any. A full layer can jam, since a step's products need their whole size in it, which can give a false lack of growth. Growth can be very sensitive to those sizes: making one residue 7% smaller cut one cycle's a hundredfold, and giving fragments that differ only in H their own sizes, in place of one, moved some onsets by over 200 K, in several functionals alike. Growth counts as the film's where it's near its composition, the precursor doesn't go on depositing with its residues, and no one foreign solid stays favoured, with over one atom a nm² of its foreign elements on the face, through all the doses (in unlimited growth, the precursor's) of the last cycle, or of most of the last ones where they swing. One usually is after some dose, so a real film may be impure. Growth doesn't count as self-limited where a longer dose of the precursor, or of a co-reactant with Al or Zn, was found to raise the deposit steeply, to several layers. All four functionals put every checked deposition from a halide, a carbonyl or RuO4 too far uphill, by about half of its enthalpy's mean size, so a lack of growth, or etching, may be false even where they agree. This model missed our pass mark against published processes (70% of each outcome right, and temperatures within 50 K, better than guessing their median and 75% in order). So did an earlier version, whose cases guided its changes. It ran at its own doses, on flat faces, and is fitted to no case, but wasn't built blind to any. Growth counted, self-limited or not, at any temperature that the paper tried, unless one foreign solid stayed favoured. The figures are rev-vdW-DF2's. Its new cases are too few for a pass. Of 6 processes that grew the metal, it grew it in 3, but all of those are just old cases with one more dose. In 6 that grew an oxide or a nitride, it grew no metal, but nothing else either. For 7 precursors, its temperatures of decomposition were a mean 219 K from the published ones (42% of the absolute temperature; +162 K with its sign), or 120 K (23%; +40 K) if their carbon can become graphite, against 85 K for guessing their median. Many of the published ones are only upper bounds, and one is disputed. On the old cases, which are no test of the changes, it grew the metal in 19 of the 24 that did (RPBE in 4, and rev-vdW-DF2 in 2 if every adsorbate crowds every other), and wrongly in 3 of the 11 that didn't. It was off by 78 K (16%; +58 K) in 18 lowest reported temperatures of growth, against 47 K for guessing, and by 267 K (50%; +255 K) in 8 of decomposition, or 126 K (24%; +37 K) with graphite, against 86 K. Temperatures outside 50 to 650 °C count as those ends, and without graphite 9 of the 15 precursors didn't decompose below 650 °C. Most of the processes that grew the metal burn the ligands of Ru, Rh or Ir, and none confirms the model's growth from a chloride, or of a silicide or an aluminide. The model also missed our pass mark on published processes for Co, Cu, Ni, Pt, W and four nitrides, with no silicide or aluminide among them. They were listed beforehand, but the model was then changed after runs on closely related cycles, and a few weren't calculated. In rev-vdW-DF2 it grew the metal in 13 of 15 that did (7 if every adsorbate crowds every other, and 4 in RPBE), though two of those were only a Cu precursor's own decomposition. The count stayed at 13 until more of nitrogen's steps were added, which made it 14, but that came after these results had been seen, so the gain is no test. It grew the metal in just 2 of 12 more that had been set aside as poorer tests. It grew a conducting nitride in 2 of 10 that did, and only from 450 °C. Of 28 that gave an oxide, another nitride or nothing, it wrongly grew the conductor in 11 (4 with that crowding), and nothing in 14. With O₂ or O₃ as the only co-reactant, all 12 processes of Co, Cu, Ni and W really gave oxides, but it gave the metal in 7. It was off by a mean 122 K (23% of the absolute temperature; +89 K with its sign) in 11 lowest reported temperatures of growth, most of all on the nitrides, against 79 K for guessing their median. In 11 temperatures of decomposition, many only bounds and none on Cu or Ni, it was off by 264 K (51%; +264 K), or 135 K (26%; +84 K) with graphite, against 66 K. Those figures count as 650 °C the 2 that didn't grow below that, and the 7 that didn't decompose (1 with graphite)."], "members": [{"member": "Ru(0001)", "note": "With shared crowding, 0 K. The precursor's own deposition leaves 0 K of rev-vdW-DF2's window if its carbon can also become graphite with no barrier. At 350 °C rev-vdW-DF2 favours solid C after Ru(Me-amd)2(CO)2, by 0.99 eV an atom; and RuO2 after H2O, by 0.19 eV an atom. The model keeps such atoms on top, for another dose to remove, so a real film may be less pure, or that solid. As the precursor lands, a ligand already lets go of much of its hold on the metal, so its binding includes that, and its first barriers aren't those of the whole molecule. Whether a search finds such a form is partly chance, and can make similar precursors' binding differ by over 2 eV. The precursor's carbon has no sink in the model's main runs, so any that stays shuts the face, and limits the growth by assumption. A lack of deposition by the precursor alone, or a window's upper end, is therefore no sign that it's stable. In the other limit, if its carbon can also become graphite with no barrier, which may be too easy, the precursor alone first goes on depositing at 175 °C in rev-vdW-DF2. Only bare C atoms and chains become graphite, so any other fragments can jam the face, and delay that by over 100 K.", "rev-vdW-DF2": 150.0, "r²SCAN+rVV10": 125.0, "optB88-vdW": 125.0, "RPBE": 0.0}, {"member": "Ru(10-11)", "note": "With shared crowding, 0 K. The precursor's own deposition leaves 0 K of rev-vdW-DF2's window if its carbon can also become graphite with no barrier. At 325 °C rev-vdW-DF2 favours solid C after Ru(Me-amd)2(CO)2, by 0.78 eV an atom; and RuO2 after H2O, by 0.11 eV an atom. The model keeps such atoms on top, for another dose to remove, so a real film may be less pure, or that solid. As the precursor lands, a ligand already lets go of much of its hold on the metal, so its binding includes that, and its first barriers aren't those of the whole molecule. Whether a search finds such a form is partly chance, and can make similar precursors' binding differ by over 2 eV. The precursor's carbon has no sink in the model's main runs, so any that stays shuts the face, and limits the growth by assumption. A lack of deposition by the precursor alone, or a window's upper end, is therefore no sign that it's stable. In the other limit, if its carbon can also become graphite with no barrier, which may be too easy, the precursor alone first goes on depositing at 125 °C in rev-vdW-DF2. Only bare C atoms and chains become graphite, so any other fragments can jam the face, and delay that by over 100 K.", "rev-vdW-DF2": 200.0, "r²SCAN+rVV10": 175.0, "optB88-vdW": 225.0, "RPBE": 0.0}, {"member": "Ru(10-15)", "note": "With shared crowding, 25 K. The precursor's own deposition leaves 0 K of rev-vdW-DF2's window if its carbon can also become graphite with no barrier. At 275 °C rev-vdW-DF2 favours solid RuO2 after H2O, by 0.11 eV an atom. The model keeps such atoms on top, for another dose to remove, so a real film may be less pure, or that solid. In the model all sites are alike, and each fragment and top has the best place that was found, so on this face every site can act as the step's edge, and the terraces have no paths of their own. As the precursor lands, a ligand already lets go of much of its hold on the metal, so its binding includes that, and its first barriers aren't those of the whole molecule. Whether a search finds such a form is partly chance, and can make similar precursors' binding differ by over 2 eV. The precursor's carbon has no sink in the model's main runs, so any that stays shuts the face, and limits the growth by assumption. A lack of deposition by the precursor alone, or a window's upper end, is therefore no sign that it's stable. In the other limit, if its carbon can also become graphite with no barrier, which may be too easy, the precursor alone first goes on depositing at 125 °C in rev-vdW-DF2. Only bare C atoms and chains become graphite, so any other fragments can jam the face, and delay that by over 100 K. Growth counts as self-limited at 150 to 650 °C in rev-vdW-DF2; 125 to 175 and 250 to 650 °C in optB88-vdW; 225 to 275 and 425 to 650 °C in RPBE, though it's unlimited at a lower temperature. Only thresholds tell the two apart, so it may still rise in step with the dose. At 75 °C in rev-vdW-DF2; 125 °C in optB88-vdW the cycles don't settle, but swing, and their mean is given. Such swings need the model's uniform layer, and may not be real.", "rev-vdW-DF2": 275.0, "r²SCAN+rVV10": 225.0, "optB88-vdW": 200.0, "RPBE": 75.0}], "agreement": {"margin": 25.0, "all methods but RPBE": {"on_each_member's_sign": {"agree": 3, "disagree": 0}, "on_each_pair's_order": {"agree": 2, "disagree": 0, "too_close_to_tell": 1}}, "all methods": {"on_each_member's_sign": {"agree": 1, "disagree": 0, "too_close_to_tell": 2}, "on_each_pair's_order": {"agree": 1, "disagree": 0, "too_close_to_tell": 2}}, "r²SCAN+rVV10 against rev-vdW-DF2": {"on_each_member's_sign": {"agree": 3, "disagree": 0}, "on_each_pair's_order": {"agree": 3, "disagree": 0}, "mean_difference": -33.3, "mean_absolute_difference_as_percent_of_the_mean_size": 16.0, "mean_absolute_difference_in_changes_between_members_as_percent_of_their_mean_size": 20.0}, "optB88-vdW against rev-vdW-DF2": {"on_each_member's_sign": {"agree": 3, "disagree": 0}, "on_each_pair's_order": {"agree": 2, "disagree": 0, "too_close_to_tell": 1}, "mean_difference": -25.0, "mean_absolute_difference_as_percent_of_the_mean_size": 20.0, "mean_absolute_difference_in_changes_between_members_as_percent_of_their_mean_size": 80.0}, "RPBE against rev-vdW-DF2": {"on_each_member's_sign": {"agree": 1, "disagree": 0, "too_close_to_tell": 2}, "on_each_pair's_order": {"agree": 2, "disagree": 0, "too_close_to_tell": 1}, "mean_difference": -183.0, "mean_absolute_difference_as_percent_of_the_mean_size": 88.0, "mean_absolute_difference_in_changes_between_members_as_percent_of_their_mean_size": 40.0}}}]}